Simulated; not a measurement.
{"material": "R-3m Bi₂GeTe₄(0001) on Pmn2₁ Cu₃PSe₄(010)", "family": "junctions of semiconductors and insulators", "design": {"substrate": "Cu3PSe4", "film": "Bi2GeTe4", "fit": 1}, "method": "One abrupt interface between two stoichiometric slabs in vacuum, at 0 K, with the film strained to the substrate. Indices are on the axes of each space group's standard setting. Each crystal was relaxed beforehand in r²SCAN+rVV10 in VASP. The learned potential PET-MAD ranked its faces and endings, and with D3 chose the arrangement, and but for magnetic metals and some other magnets set the film's thinning and inner displacements and each slab's far face, which DFT holds as they are. r²SCAN+rVV10 in our DFT code (PAW, 480 eV, dipole correction) relaxed up to 6 Å on each side of the interface, and the same atoms of each slab alone, for up to three pairs of endings. The values are those of the pair with the highest work of separation less the cost of its two cuts, which is the potential's less what the bare slabs gain in DFT. Band edges are those of the unstrained bulk crystals in HSE06, plus any spin–orbit shift, lined up by the atoms' potentials in each slab's middle, and followed to the interface along any field there. The spin–orbit shifts of Bi₂GeTe₄ are HSE06's own, on that build. They're how far the whole zone's edges move, against the mean potential, when the coupling is turned on. The spin–orbit shifts of Cu₃PSe₄ are from r²SCAN in VASP.", "check_against_measurements": {"summary": "The valence offsets were compared with published measurements on 103 pairs, whatever face was measured, and the conduction offsets on 40, many of them derived from measured gaps. They were 0.91 and 0.93 eV off (root mean square). Half of the valence offsets were within 0.38 eV, but 19 missed by over 1 eV, and the worst by 3.9 eV. Sorted afterwards, those with a face that is said to be made neutral by a partly filled plane, or with a warning of a field, did no better than predicting no change, and those with a gap of over 6 eV were about 1.2 eV off. The work and the dipole are unchecked. About a fifth of the library was added after this comparison: most of its magnets, ordered alloys and semimetals, every crystal of over 24 atoms, and those with Pr, Nd or a noble gas.", "properties": {"valence offset": {"bar": "missed, with a mean error in a change of 0.92 eV, against a bar of 0.35 and 1.76 for predicting no change", "least_change_taken_as_resolved": "0.95 eV"}, "conduction offset": {"bar": "missed, with a mean error in a change of 0.70 eV, against a bar of 0.35 and 1.42 for predicting no change", "least_change_taken_as_resolved": "0.95 eV"}}}, "known_limit": "Our DFT code often warns that a k-mesh, which is shifted off Γ, lacks the crystal's symmetry. For 107 bulk crystals with that warning, the HSE06 gaps were within 0.1 eV of VASP's. Its effect on the slabs is untested.", "warnings": ["Nothing tests how far the two crystals would react in time, or whether this interface could be grown. Other faces, endings or oxygen contents can give very different values."], "caution": "Some of these results are doubtful; see the notes after them.", "substrate": {"formula": "Cu3PSe4", "space_group": "Pmn2_1", "lattice_lengths_A": [7.638, 6.639, 6.357], "face": "(010)", "cells_in_the_ending": 1, "outer_planes_before_relaxing": "Cu₂Se₂, CuPSe₂ at 1.2 Å", "on_the_relaxed_bare_face": "each element's outermost atom lies at a depth of 0.0 Å for Se, 0.9 Å for Cu and 1.1 Å for P", "hse06_gap_eV": 1.07, "r2scan_rvv10_gap_without_spin_orbit_coupling_eV": 0.37, "spin_orbit_coupling_included": true, "bare_ionisation_energy_eV": 5.28, "bare_electron_affinity_eV": 4.21}, "film": {"formula": "Bi2GeTe4", "space_group": "R-3m", "lattice_lengths_A": [4.333, 4.333, 42.277], "face": "(0001)", "cells_in_the_ending": 1, "outer_planes_before_relaxing": "Te, Bi at 1.7 Å", "on_the_relaxed_bare_face": "each element's outermost atom lies at a depth of 0.0 Å for Te, 1.7 Å for Bi and 5.5 Å for Ge", "note": "The lattice lengths are the unstrained crystal's, and the bare levels the strained film's.", "hse06_gap_eV": 0.11, "r2scan_rvv10_gap_without_spin_orbit_coupling_eV": 0.88, "spin_orbit_coupling_included": true, "bare_ionisation_energy_eV": 5.12, "bare_electron_affinity_eV": 5.01}, "fit": "6 cells of Bi₂GeTe₄(0001) on 2 of Cu₃PSe₄(010), with [10-10] along [100], in 97.1 Å² and 212 atoms; the film is strained by +1.8% and −2.2% in the plane and +0.8% along its normal", "values": {"valence_offset_eV": 0.15, "conduction_offset_eV": -0.81, "work_of_separation_J_per_m2": 0.29, "shortest_distance_across_A": 3.52, "interface_dipole_eV": -0.01, "alignment": "straddling (type I), with the lower conduction edge in Bi₂GeTe₄ and the higher valence edge in Bi₂GeTe₄"}, "standard_errors": {}, "definitions": {"valence_offset_eV": "The film's valence edge less the substrate's.", "conduction_offset_eV": "The film's conduction edge less the substrate's.", "work_of_separation_J_per_m2": "The energy to part the interface into two relaxed slabs, with the film still strained.", "shortest_distance_across_A": "The shortest distance between an atom of the substrate and one of the film.", "interface_dipole_eV": "How far joining raises the film's levels against the substrate's, from where a common vacuum level puts them."}, "search": ["the learned potential PET-MAD, with D3's dispersion, relaxed 32 placings, and has a work of separation of 0.30 J/m² for this one", "Cu₃PSe₄ ends, before relaxing and in one cell of its face, in Cu₂Se₂, CuPSe₂ at 1.2 Å", "Bi₂GeTe₄ ends, before relaxing and in one cell of its face, in Te, Bi at 1.7 Å"], "other_endings": [], "bonding": "shortest distance across 3.52 Å (Te–Se, the film's atom first); contacts within 1.17 times their covalent radii and 0.7 Å of both atoms' shortest: none", "structure": {"cell_A": [[0.0, 7.638, 0.0], [-12.713, 0.0, 0.0], [0.0, 0.0, 67.2]], "symbols": "Se Se Cu Cu Se P Cu Se Se Cu P Se Cu Cu Se Se Se Se Cu Cu Se P Cu Se Se Cu P Se Cu Cu Se Se Se Se Cu Cu Se P Cu Se Se Cu P Se Cu Cu Se Se Se Se Cu Cu Se P Cu Se Se Cu P Se Cu Cu Se Se Se Se Cu Cu Se P Cu Se Se Cu P Se Cu Cu Se Se Se Se Cu Cu Se P Cu Se Se Cu P Se Cu Cu Se Se Se Se Cu Cu Se P Cu Se Se Cu P Se Cu Cu Se Se Se Se Cu Cu Se P Cu Se Se Cu P Se Cu Cu Se Se Te Bi Te Ge Te Bi Te Te Bi Te Ge Te Bi Te Te Bi Te Ge Te Bi Te Te Bi Te Ge Te Bi Te Te Bi Te Ge Te Bi Te Te Bi Te Ge Te Bi Te Te Bi Te Ge Te Bi Te Te Bi Te Ge Te Bi Te Te Bi Te Ge Te Bi Te Te Bi Te Ge Te Bi Te Te Bi Te Ge Te Bi Te Te Bi Te Ge Te Bi Te", "substrate_atoms": 128, "positions_from_the_learned_potential_A": [[-0.66, 2.01, 7.29], [-0.67, 5.64, 7.3], [-2.76, 1.85, 8.22], [-2.77, 5.79, 8.22], [-4.04, 3.82, 8.19], [-6.31, 3.83, 8.43], [-6.6, 0.01, 8.59], [-4.06, 7.64, 8.79], [-0.75, 3.82, 10.57], [-3.15, 3.82, 10.45], [-3.16, 0.0, 10.85], [-0.9, 7.64, 10.88], [-6.27, 1.96, 11.78], [-6.27, 5.67, 11.78], [-3.9, 1.86, 11.87], [-3.9, 5.78, 11.87], [-0.72, 1.96, 14.03], [-0.72, 5.68, 14.03], [-3.09, 1.87, 14.13], [-3.09, 5.76, 14.13], [-4.07, 3.82, 15.07], [-6.34, 3.82, 15.12], [-6.36, 0.0, 15.25], [-3.96, 0.0, 15.31], [-0.78, 3.82, 17.23], [-3.18, 3.82, 17.28], [-3.16, 0.0, 17.42], [-0.89, 0.0, 17.46], [-6.26, 1.94, 18.41], [-6.26, 5.69, 18.41], [-3.9, 1.86, 18.51], [-3.9, 5.78, 18.51], [-0.72, 1.96, 20.67], [-0.72, 5.68, 20.67], [-3.09, 1.87, 20.77], [-3.09, 5.76, 20.77], [-4.07, 3.82, 21.71], [-6.34, 3.82, 21.76], [-6.36, 0.0, 21.89], [-3.96, 0.0, 21.95], [-0.78, 3.82, 23.86], [-3.18, 3.82, 23.92], [-3.16, 0.0, 24.06], [-0.89, 0.0, 24.1], [-6.26, 1.94, 25.05], [-6.26, 5.69, 25.05], [-3.9, 1.86, 25.15], [-3.9, 5.78, 25.15], [-0.71, 1.93, 27.31], [-0.71, 5.71, 27.31], [-3.08, 1.87, 27.39], [-3.08, 5.77, 27.39], [-4.07, 3.82, 28.31], [-6.34, 3.81, 28.32], [-6.3, 7.62, 28.75], [-3.91, 7.64, 28.59], [-0.87, 3.82, 30.39], [-3.38, 3.83, 30.59], [-3.11, 0.01, 30.71], [-0.84, 7.63, 30.92], [-5.95, 1.97, 31.07], [-5.94, 5.68, 31.04], [-3.8, 1.82, 31.87], [-3.8, 5.83, 31.88], [-7.02, 2.01, 7.29], [-7.03, 5.64, 7.3], [-9.12, 1.85, 8.22], [-9.13, 5.79, 8.22], [-10.4, 3.82, 8.19], [-12.67, 3.83, 8.43], [-0.24, 0.01, 8.59], [-10.41, 7.64, 8.79], [-7.11, 3.82, 10.57], [-9.51, 3.82, 10.45], [-9.52, 0.0, 10.85], [-7.25, 7.64, 10.88], [-12.63, 1.96, 11.78], [-12.63, 5.67, 11.78], [-10.26, 1.86, 11.87], [-10.26, 5.78, 11.87], [-7.08, 1.96, 14.03], [-7.08, 5.68, 14.03], [-9.44, 1.87, 14.13], [-9.44, 5.76, 14.13], [-10.43, 3.82, 15.07], [-12.69, 3.82, 15.12], [-12.71, 0.0, 15.25], [-10.31, 0.0, 15.31], [-7.14, 3.82, 17.23], [-9.53, 3.82, 17.28], [-9.51, 0.0, 17.42], [-7.25, 0.0, 17.46], [-12.62, 1.94, 18.41], [-12.62, 5.69, 18.41], [-10.26, 1.86, 18.51], [-10.26, 5.78, 18.51], [-7.08, 1.96, 20.67], [-7.08, 5.68, 20.67], [-9.44, 1.87, 20.77], [-9.44, 5.76, 20.77], [-10.43, 3.82, 21.71], [-12.69, 3.82, 21.76], [-12.71, 0.0, 21.89], [-10.31, 0.0, 21.95], [-7.14, 3.82, 23.86], [-9.53, 3.82, 23.92], [-9.51, 0.0, 24.06], [-7.25, 0.0, 24.1], [-12.62, 1.94, 25.05], [-12.62, 5.69, 25.05], [-10.26, 1.86, 25.15], [-10.26, 5.78, 25.15], [-7.05, 1.91, 27.33], [-7.06, 5.71, 27.32], [-9.42, 1.86, 27.39], [-9.43, 5.78, 27.39], [-10.42, 3.82, 28.27], [-12.7, 3.82, 28.32], [-12.66, 7.63, 28.69], [-10.26, 0.0, 28.58], [-7.18, 3.82, 30.41], [-9.65, 3.83, 30.52], [-9.48, 0.01, 30.71], [-7.22, 0.0, 30.98], [-12.36, 1.97, 31.08], [-12.34, 5.65, 31.08], [-10.19, 1.86, 31.81], [-10.17, 5.79, 31.81], [-3.85, 1.52, 59.91], [-12.32, 4.03, 58.16], [-1.73, 2.72, 56.05], [-3.85, 1.4, 54.41], [-12.33, 3.93, 52.76], [-1.74, 2.65, 50.66], [-3.86, 1.35, 48.9], [-3.85, 4.0, 45.71], [-1.73, 2.7, 43.96], [-3.85, 1.41, 41.86], [-1.74, 0.13, 40.2], [-1.74, 2.64, 38.57], [-3.85, 1.29, 36.46], [-1.72, 0.02, 34.71], [-8.09, 1.52, 59.91], [-3.85, 4.03, 58.16], [-5.97, 2.72, 56.05], [-8.09, 1.4, 54.41], [-3.86, 3.93, 52.76], [-5.97, 2.65, 50.66], [-8.09, 1.35, 48.9], [-8.09, 4.0, 45.71], [-5.97, 2.7, 43.96], [-8.09, 1.41, 41.86], [-5.97, 0.13, 40.2], [-5.96, 2.64, 38.58], [-8.07, 1.35, 36.47], [-5.98, 0.02, 34.72], [-5.97, 5.34, 59.91], [-1.73, 0.21, 58.16], [-3.85, 6.54, 56.05], [-5.97, 5.22, 54.41], [-1.74, 0.12, 52.76], [-3.85, 6.47, 50.66], [-5.97, 5.17, 48.9], [-5.97, 0.18, 45.71], [-3.85, 6.52, 43.96], [-5.97, 5.23, 41.86], [-3.85, 3.95, 40.2], [-3.84, 6.43, 38.56], [-6.0, 5.15, 36.46], [-3.87, 3.83, 34.76], [-12.33, 1.52, 59.91], [-8.09, 4.03, 58.16], [-10.21, 2.72, 56.05], [-12.33, 1.4, 54.41], [-8.09, 3.93, 52.76], [-10.21, 2.65, 50.66], [-12.33, 1.35, 48.9], [-12.33, 4.0, 45.71], [-10.21, 2.7, 43.96], [-12.33, 1.41, 41.86], [-10.21, 0.13, 40.2], [-10.21, 2.61, 38.59], [-12.34, 1.34, 36.46], [-10.2, 0.0, 34.81], [-10.21, 5.34, 59.91], [-5.97, 0.21, 58.16], [-8.09, 6.54, 56.05], [-10.21, 5.22, 54.41], [-5.97, 0.12, 52.76], [-8.09, 6.47, 50.66], [-10.21, 5.17, 48.9], [-10.21, 0.18, 45.71], [-8.09, 6.52, 43.96], [-10.21, 5.23, 41.86], [-8.09, 3.95, 40.2], [-8.11, 6.45, 38.56], [-10.21, 5.11, 36.44], [-8.07, 3.83, 34.66], [-1.73, 5.34, 59.91], [-10.21, 0.21, 58.16], [-12.33, 6.54, 56.05], [-1.74, 5.22, 54.41], [-10.21, 0.12, 52.76], [-12.33, 6.47, 50.66], [-1.74, 5.17, 48.9], [-1.73, 0.18, 45.71], [-12.33, 6.52, 43.96], [-1.74, 5.23, 41.86], [-12.33, 3.95, 40.2], [-12.32, 6.45, 38.55], [-1.71, 5.15, 36.44], [-12.32, 3.83, 34.63]], "relaxed_positions_A": [[-0.66, 2.01, 7.29], [-0.67, 5.64, 7.3], [-2.76, 1.85, 8.22], [-2.77, 5.79, 8.22], [-4.04, 3.82, 8.19], [-6.31, 3.83, 8.43], [-6.6, 0.01, 8.59], [-4.06, 7.64, 8.79], [-0.75, 3.82, 10.57], [-3.15, 3.82, 10.45], [-3.16, 0.0, 10.85], [-0.9, 7.64, 10.88], [-6.27, 1.96, 11.78], [-6.27, 5.67, 11.78], [-3.9, 1.86, 11.87], [-3.9, 5.78, 11.87], [-0.72, 1.96, 14.03], [-0.72, 5.68, 14.03], [-3.09, 1.87, 14.13], [-3.09, 5.76, 14.13], [-4.07, 3.82, 15.07], [-6.34, 3.82, 15.12], [-6.36, 0.0, 15.25], [-3.96, 0.0, 15.31], [-0.78, 3.82, 17.23], [-3.18, 3.82, 17.28], [-3.16, 0.0, 17.42], [-0.89, 0.0, 17.46], [-6.26, 1.94, 18.41], [-6.26, 5.69, 18.41], [-3.9, 1.86, 18.51], [-3.9, 5.78, 18.51], [-0.72, 1.96, 20.67], [-0.72, 5.68, 20.67], [-3.09, 1.87, 20.77], [-3.09, 5.76, 20.77], [-4.07, 3.82, 21.71], [-6.34, 3.82, 21.76], [-6.36, 0.0, 21.89], [-3.96, 0.0, 21.95], [-0.78, 3.82, 23.86], [-3.18, 3.82, 23.92], [-3.16, 0.0, 24.06], [-0.89, 0.0, 24.1], [-6.26, 1.94, 25.05], [-6.26, 5.69, 25.05], [-3.9, 1.86, 25.15], [-3.9, 5.78, 25.15], [-0.7, 1.92, 27.31], [-0.7, 5.72, 27.31], [-3.07, 1.87, 27.4], [-3.07, 5.77, 27.39], [-4.05, 3.82, 28.33], [-6.32, 3.82, 28.35], [-6.32, 7.64, 28.72], [-3.93, 7.64, 28.57], [-0.87, 3.82, 30.43], [-3.32, 3.83, 30.61], [-3.15, 0.0, 30.7], [-0.86, 7.63, 30.89], [-5.98, 1.94, 31.1], [-5.97, 5.7, 31.1], [-3.8, 1.83, 31.85], [-3.8, 5.82, 31.87], [-7.02, 2.01, 7.29], [-7.03, 5.64, 7.3], [-9.12, 1.85, 8.22], [-9.13, 5.79, 8.22], [-10.4, 3.82, 8.19], [-12.67, 3.83, 8.43], [-0.24, 0.01, 8.59], [-10.41, 7.64, 8.79], [-7.11, 3.82, 10.57], [-9.51, 3.82, 10.45], [-9.52, 0.0, 10.85], [-7.25, 7.64, 10.88], [-12.63, 1.96, 11.78], [-12.63, 5.67, 11.78], [-10.26, 1.86, 11.87], [-10.26, 5.78, 11.87], [-7.08, 1.96, 14.03], [-7.08, 5.68, 14.03], [-9.44, 1.87, 14.13], [-9.44, 5.76, 14.13], [-10.43, 3.82, 15.07], [-12.69, 3.82, 15.12], [-12.71, 0.0, 15.25], [-10.31, 0.0, 15.31], [-7.14, 3.82, 17.23], [-9.53, 3.82, 17.28], [-9.51, 0.0, 17.42], [-7.25, 0.0, 17.46], [-12.62, 1.94, 18.41], [-12.62, 5.69, 18.41], [-10.26, 1.86, 18.51], [-10.26, 5.78, 18.51], [-7.08, 1.96, 20.67], [-7.08, 5.68, 20.67], [-9.44, 1.87, 20.77], [-9.44, 5.76, 20.77], [-10.43, 3.82, 21.71], [-12.69, 3.82, 21.76], [-12.71, 0.0, 21.89], [-10.31, 0.0, 21.95], [-7.14, 3.82, 23.86], [-9.53, 3.82, 23.92], [-9.51, 0.0, 24.06], [-7.25, 0.0, 24.1], [-12.62, 1.94, 25.05], [-12.62, 5.69, 25.05], [-10.26, 1.86, 25.15], [-10.26, 5.78, 25.15], [-7.05, 1.92, 27.32], [-7.05, 5.72, 27.32], [-9.41, 1.86, 27.39], [-9.41, 5.78, 27.39], [-10.41, 3.82, 28.27], [-12.69, 3.82, 28.35], [-12.68, 7.64, 28.67], [-10.29, 0.0, 28.56], [-7.18, 3.82, 30.44], [-9.6, 3.82, 30.51], [-9.52, 0.01, 30.69], [-7.24, 0.0, 30.94], [-12.37, 1.96, 31.11], [-12.37, 5.67, 31.11], [-10.18, 1.88, 31.78], [-10.18, 5.77, 31.78], [-3.85, 1.51, 59.93], [-12.32, 4.02, 58.19], [-1.73, 2.7, 56.07], [-3.85, 1.39, 54.43], [-12.33, 3.92, 52.78], [-1.73, 2.63, 50.68], [-3.85, 1.34, 48.93], [-3.85, 3.98, 45.73], [-1.73, 2.68, 43.98], [-3.85, 1.4, 41.88], [-1.73, 0.11, 40.23], [-1.74, 2.64, 38.58], [-3.86, 1.29, 36.48], [-1.72, 0.03, 34.73], [-8.09, 1.51, 59.93], [-3.85, 4.02, 58.19], [-5.97, 2.7, 56.07], [-8.09, 1.39, 54.43], [-3.85, 3.92, 52.78], [-5.97, 2.63, 50.68], [-8.09, 1.34, 48.93], [-8.09, 3.98, 45.73], [-5.97, 2.68, 43.98], [-8.09, 1.4, 41.88], [-5.97, 0.11, 40.23], [-5.96, 2.64, 38.58], [-8.08, 1.33, 36.49], [-5.99, 0.02, 34.72], [-5.97, 5.32, 59.93], [-1.73, 0.2, 58.19], [-3.85, 6.52, 56.07], [-5.97, 5.21, 54.43], [-1.74, 0.1, 52.78], [-3.85, 6.45, 50.68], [-5.97, 5.15, 48.93], [-5.97, 0.16, 45.73], [-3.85, 6.5, 43.98], [-5.97, 5.21, 41.88], [-3.85, 3.93, 40.23], [-3.85, 6.43, 38.56], [-6.0, 5.14, 36.47], [-3.87, 3.82, 34.76], [-12.33, 1.51, 59.93], [-8.09, 4.02, 58.19], [-10.21, 2.7, 56.07], [-12.33, 1.39, 54.43], [-8.09, 3.92, 52.78], [-10.21, 2.63, 50.68], [-12.33, 1.34, 48.93], [-12.33, 3.98, 45.73], [-10.21, 2.68, 43.98], [-12.33, 1.4, 41.88], [-10.21, 0.11, 40.23], [-10.21, 2.62, 38.59], [-12.34, 1.33, 36.49], [-10.21, 0.01, 34.82], [-10.21, 5.32, 59.93], [-5.97, 0.2, 58.19], [-8.09, 6.52, 56.07], [-10.21, 5.21, 54.43], [-5.97, 0.1, 52.78], [-8.09, 6.45, 50.68], [-10.21, 5.15, 48.93], [-10.21, 0.16, 45.73], [-8.09, 6.5, 43.98], [-10.21, 5.21, 41.88], [-8.09, 3.93, 40.23], [-8.1, 6.44, 38.57], [-10.21, 5.11, 36.45], [-8.07, 3.83, 34.68], [-1.73, 5.32, 59.93], [-10.2, 0.2, 58.19], [-12.33, 6.52, 56.07], [-1.73, 5.21, 54.43], [-10.21, 0.1, 52.78], [-12.33, 6.45, 50.68], [-1.74, 5.15, 48.93], [-1.73, 0.16, 45.73], [-12.33, 6.5, 43.98], [-1.73, 5.21, 41.88], [-12.33, 3.93, 40.23], [-12.33, 6.44, 38.55], [-1.71, 5.15, 36.45], [-12.33, 3.83, 34.65]], "largest_force_eV_per_A": 0.034}, "notes_on_the_results": {"warnings": ["Spin–orbit coupling may close or invert Bi₂GeTe₄'s gap, so its edges may be out by a few tenths of an eV.", "The comparison with measurements had no search of the whole zone, and took every spin–orbit shift from r²SCAN, so it doesn't test how the edges of Bi₂GeTe₄ are found here."]}, "run_times": ["structure search with the learned potential PET-MAD and D3 (212 atoms): 326 s on 16 vCPUs (AMD EPYC).", "r²SCAN+rVV10 potentials and edges of a bulk crystal in our DFT code, 2 runs (7 to 16 atoms): 7 to 9 s each on 16 vCPUs (AMD EPYC).", "HSE06 band edges of a bulk crystal in our DFT code, 2 runs (7 to 16 atoms): 11 to 14 s each on 16 vCPUs (AMD EPYC).", "r²SCAN+rVV10 relaxation of a slab in our DFT code, 3 runs (84 to 212 atoms): 222 to 660 s each on 16 vCPUs (AMD EPYC, Intel Xeon).", "r²SCAN+rVV10 single point of a slab in our DFT code (212 atoms): 861 s on 60 vCPUs (Intel Xeon).", "r²SCAN+rVV10 single point of a slab in our DFT code, 2 runs (84 to 128 atoms): 147 to 263 s each on 16 vCPUs (Intel Xeon).", "HSE06 band edges of Cu₃PSe₄, at listed points and over the zone, in our DFT code (16 atoms): 16 s on 16 vCPUs (AMD EPYC).", "HSE06 band edges of Bi₂GeTe₄, at listed points and over the zone, in our DFT code (7 atoms): 21 s on 16 vCPUs (Intel Xeon).", "HSE06 band edges of Bi₂GeTe₄ over the zone, without and with spin–orbit coupling, each started from r²SCAN, in our DFT code (7 atoms): 93 s on 16 vCPUs (Intel Xeon)."]}